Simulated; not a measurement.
{"formula": "Ag2ZrAl", "space_group": "Fm-3m", "property": "plasma frequency and Fermi velocity", "method": {"name": "r²SCAN", "program": "The DFT code and BoltzTraP2 26.3.1", "known_error": "In our tests on 28 metals, its plasma frequencies missed the measured ones by 13% in the median and were mostly too high, most of all in the magnets Fe and FeSn, at 1.7 and 2.6 times the measured."}, "notes": ["BoltzTraP2 interpolated the bands from 256 irreducible k-points. The sums over the Fermi surface are at 300 K, without spin–orbit coupling. The plasma frequency is Drude's, unscreened. All electrons are taken to have one mean free path λ, which isn't calculated. Correlations that make electrons heavier are left out."], "structure": {"cell": {"a": 6.599}, "sites": [["Ag", "8c", 0.25, 0.25, 0.25], ["Zr", "4a", 0, 0, 0], ["Al", "4b", 0.5, 0.5, 0.5]], "relaxed_in": "r²SCAN", "starting_structure": "a guess, made by putting other elements into a known structure and scaling its cell"}, "values": {"plasma_frequency_eV": 5.06, "rms_fermi_velocity_1e5_m_per_s": 7.25, "resistivity_times_mean_free_path_1e-16_ohm_m2": 13.9}, "ground_state": {"method": "r²SCAN", "program": "dft", "energy_above_hull_meV_per_atom": 110, "magnetic_order": "none"}, "notes_on_the_results": {"notes": ["On their own k-mesh, these sums have 0.33 states per eV and atom at the Fermi level."]}, "run_times": {"this_property": ["r²SCAN single point with band energies, 5 runs (4 atoms, 9×9×9 k-mesh): from 6 s (bands at 45 k-points) to 10 s (bands at 320 k-points) on 4 vCPUs (AMD EPYC), summing to 39 s.", "BoltzTraP2, band interpolation and Boltzmann transport, 3 runs (4 atoms, 3 bands): from 8 s (45 irreducible k-points) to 9 s (256 irreducible k-points) on 4 vCPUs (AMD EPYC), summing to 26 s.", "Together these used 4.3 vCPU-minutes."]}}